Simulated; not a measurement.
{"series": "Adsorption of Cl on AlN(10-10)", "what_changes": "how the surface is ended", "about": "These values are gathered from the members' own records, and the series may have further members that aren't given here. A pair of members is compared in the methods that have both. The methods disagree on it if two put it in opposite orders, each by more than any stated margin, and it's otherwise too close to tell if one is within that margin. Signs are counted likewise. A percentage is null where the mean size is within the margin. Agreement between methods doesn't show that they're right.", "quantities": [{"quantity": "adsorption energy, in eV", "methods_and_checks": ["Plane-wave PAW DFT, with one adsorbate in a periodic slab's cell. A learned potential proposed the poses, r²SCAN+rVV10 relaxed the best, and the other functionals took its lowest structure, which they relaxed again on metals and left as it was elsewhere, so another form may be lower in them. Each value is for the lowest structure found in which the adsorbate stays whole, counted from the clean slab and the free adsorbate, and is negative for binding. A member that reacted in every start, or in effect in its lowest structure, is missing. Reactions weren't searched for and no barrier was calculated, so a member with no remark on a lower product may be only metastable too. Members can also differ in their cell, as each one's coverage shows, and unlike surfaces in their slab's thickness and in how fully they're ended."], "members": [{"member": "bare AlN(10-10)", "note": "1.1 per nm²; Cl bonded to the surface's Al at 2.13 Å; its class is unchecked against measurements", "r²SCAN+rVV10": -3.27, "rev-vdW-DF2": -3.02, "RPBE-D3": -2.98, "HSE06-D3": -3.18, "ωB97M-V": -2.99}, {"member": "AlN(10-10), with one F on each top Al and one H on each top N", "note": "1.1 per nm²; hydrogen-bonded; its class is unchecked against measurements", "r²SCAN+rVV10": -0.35, "rev-vdW-DF2": -0.32, "RPBE-D3": -0.31, "HSE06-D3": -0.32, "ωB97M-V": -0.26}, {"member": "AlN(10-10), with one NH₂ on each top Al and one H on each top N", "note": "1.1 per nm²; hydrogen-bonded; its class is unchecked against measurements", "r²SCAN+rVV10": -1.7, "rev-vdW-DF2": -1.71, "RPBE-D3": -1.69, "HSE06-D3": -1.5, "ωB97M-V": -1.15}, {"member": "AlN(10-10), with one OH on each top Al and one H on each top N", "note": "1.1 per nm²; Cl partly bonded to the surface's O at 2.38 Å, hydrogen-bonded; counted from a metastable form of the clean slab; its class is unchecked against measurements", "r²SCAN+rVV10": -0.85, "rev-vdW-DF2": -0.9, "RPBE-D3": -0.78, "HSE06-D3": -0.72, "ωB97M-V": -0.52}], "agreement": {"margin": 0.05, "all methods": {"on_each_member's_sign": {"agree": 4, "disagree": 0}, "on_each_pair's_order": {"agree": 6, "disagree": 0}}, "rev-vdW-DF2 against r²SCAN+rVV10": {"on_each_member's_sign": {"agree": 4, "disagree": 0}, "on_each_pair's_order": {"agree": 6, "disagree": 0}, "mean_difference": 0.055, "mean_absolute_difference_as_percent_of_the_mean_size": 5.5, "mean_absolute_difference_in_changes_between_members_as_percent_of_their_mean_size": 9.8}, "RPBE-D3 against r²SCAN+rVV10": {"on_each_member's_sign": {"agree": 4, "disagree": 0}, "on_each_pair's_order": {"agree": 6, "disagree": 0}, "mean_difference": 0.102, "mean_absolute_difference_as_percent_of_the_mean_size": 6.6, "mean_absolute_difference_in_changes_between_members_as_percent_of_their_mean_size": 9.1}, "HSE06-D3 against r²SCAN+rVV10": {"on_each_member's_sign": {"agree": 4, "disagree": 0}, "on_each_pair's_order": {"agree": 6, "disagree": 0}, "mean_difference": 0.112, "mean_absolute_difference_as_percent_of_the_mean_size": 7.3, "mean_absolute_difference_in_changes_between_members_as_percent_of_their_mean_size": 5.7}, "ωB97M-V against r²SCAN+rVV10": {"on_each_member's_sign": {"agree": 4, "disagree": 0}, "on_each_pair's_order": {"agree": 6, "disagree": 0}, "mean_difference": 0.312, "mean_absolute_difference_as_percent_of_the_mean_size": 20.3, "mean_absolute_difference_in_changes_between_members_as_percent_of_their_mean_size": 14.9}}}]}